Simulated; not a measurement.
{"formula": "FrLi5(BO3)2", "space_group": "C2/c", "property": "orbital make-up of the electronic states", "method": {"name": "r²SCAN, with Löwdin's projections of the states", "program": "our DFT code", "known_error": "In our tests on 61 crystals, our DFT code and VASP agreed within 0.05 eV on a centre and 1 point on a share nine times in ten, but another choice of orbitals often changes a share by 10 to 60% of itself, and typically moves a centre by 0.1 eV, or by 0.3 for an early metal's d and 0.7 for a metal's p."}, "notes": ["Our DFT code projects the states on free atoms' orbitals, made orthogonal by Löwdin's method, and our own script averages over energy, so counts and shares are approximate.", "A shell's centre is the mean energy of the middle 80% of its filled states, over all its element's atoms, and its marks are the means around their 10% and 90% points. Its count includes its share of the bonds, so a formally empty shell has one too.", "What a shell has below the lowest energy that is counted, as in the 2s bands of N, O and F, is left out, so its count can be short.", "Energies are from the valence-band top, and states are counted down to −12 eV. A shell may have gaps between its marks, so its centre is a mean and needn't be a level. Weight in a distant band can pull a mark far out, and the centre too.", "The shares of the highest filled and the lowest empty state are means over any states that are degenerate with them. Those within 0.3 eV can differ, since a flatter band nearby can outweigh that state.", "The values leave out spin–orbit coupling.", "The remaining notes are on the crystal's structure and ground state.", "Nearly all the compounds of Fr from which the hull is built are copies of like elements' compounds, so a missing competing phase is likelier than usual.", "The gap in r²SCAN is typically 20 to 30% too narrow, by our tests."], "caution": "Some of these results are doubtful; see the notes after them.", "values": {"filled_shells": {"B 2p": {"electrons_per_atom": 1.1, "centre_eV": -3.96, "lower_mark_eV": -5.2, "upper_mark_eV": -3.3}, "O 2p": {"electrons_per_atom": 5.2, "centre_eV": -2.38, "lower_mark_eV": -5.1, "upper_mark_eV": -0.6}}, "shares_within_0.3_eV_of_the_valence_band_top_percent": {"O 2p": 98, "the rest": 2}, "shares_within_0.3_eV_of_the_conduction_band_bottom_percent": {"O 2p": 2, "B 2p": 1, "the rest": 97}, "shares_of_the_highest_filled_state_percent": {"O 2p": 99, "the rest": 1}, "shares_of_the_lowest_empty_state_percent": {"O 2p": 1, "B 2p": 1, "the rest": 99}}, "structure": {"cell": {"a": 11.862, "b": 9.326, "c": 8.246, "beta": 133.43}, "sites": [["Fr", "4e", 0, 0.3038, 0.25], ["Li", "4a", 0, 0, 0], ["Li", "8f", 0.1015, 0.3666, 0.7319], ["Li", "8f", 0.1125, 0.1808, 0.9576], ["B", "8f", 0.2404, 0.0719, 0.8124], ["O", "8f", 0.108, 0.1525, 0.7174], ["O", "8f", 0.1179, 0.3864, 0.9893], ["O", "8f", 0.2207, 0.0492, 0.1984]], "relaxed_in": "r²SCAN", "starting_structure": "a guess, made by putting other elements into another crystal's structure, with its cell estimated from like compounds, by learned potentials and a fit to DFT's volumes"}, "ground_state": {"method": "r²SCAN", "program": "our DFT code", "energy_above_hull_meV_per_atom": 0, "magnetic_order": "none"}, "notes_on_the_results": {"notes": ["The rest of the states lies in shells that aren't named, such as most elements' outer s, or in no orbital, as between the atoms. At the conduction-band bottom it is so large that the named shells are a poor description. Most metals' empty p shells aren't projected on, so their neighbours' counts and shares take in part of that weight."]}, "run_times": {"this_property": ["Our DFT code, r²SCAN single point with density of states (28 atoms, 5×5×5 k-mesh, 10×10×10 k-mesh for the density of states): 93 s on 16 vCPUs (Intel Xeon)."]}}